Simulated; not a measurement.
{"formula": "Sc(SeO3)(OH)", "space_group": "P-1", "property": "effective masses", "method": {"name": "r²SCAN without spin–orbit coupling or phonons, as the bare bands' conductivity masses, averaged over each edge's carriers at 300 K", "program": "The DFT code and BoltzTraP2 26.3.1"}, "notes": ["A carrier's mass is the harmonic mean over directions.", "The distance to the next band is the least at one k-point, among the states within 0.1 eV of the edge.", "The remaining notes are on the crystal's structure and ground state.", "The gap in r²SCAN is typically 20 to 30% too narrow, by our tests."], "caution": "Some of these results are doubtful; see the notes after them.", "values": {"electron_mass_mₑ": 3.4, "electron_masses_by_direction_mₑ": {"at 13° from [110]": 2.7, "at 18° from c": 3.3, "at 22° from [1−10]": 5.2}, "electron_density_of_states_mass_mₑ": 3.6, "effective_density_of_conduction_states_at_300_K_per_cm3": 1.7e+20, "conduction_bottom_at": "Γ", "distance_to_the_next_conduction_band_eV": 0.07, "hole_mass_mₑ": 5.3, "hole_masses_by_direction_mₑ": {"at 6° from a": 3.9, "at 5° from c": 6.0, "normal to the ac plane": 7.0}, "hole_density_of_states_mass_mₑ": 5.4, "effective_density_of_valence_states_at_300_K_per_cm3": 3.1e+20, "valence_top_at": "Γ", "distance_to_the_next_valence_band_eV": 0.02}, "structure": {"cell": {"a": 5.682, "b": 7.932, "c": 8.065, "alpha": 88.14, "beta": 79.24, "gamma": 82.07}, "sites": [["Sc", "2i", 0.0961, 0.0185, 0.1878], ["Sc", "2i", 0.3124, 0.6858, 0.4821], ["H", "2i", 0.1499, 0.2277, 0.4013], ["H", "2i", 0.4889, 0.0905, 0.7145], ["Se", "2i", 0.0967, 0.3687, 0.7667], ["Se", "2i", 0.44, 0.7312, 0.876], ["O", "2i", 0.0006, 0.2024, 0.3715], ["O", "2i", 0.1451, 0.5596, 0.3203], ["O", "2i", 0.1433, 0.1595, 0.7164], ["O", "2i", 0.175, 0.8662, 0.9562], ["O", "2i", 0.3306, 0.4426, 0.6234], ["O", "2i", 0.3499, 0.8758, 0.3046], ["O", "2i", 0.348, 0.1716, 0.0624], ["O", "2i", 0.4717, 0.7825, 0.6688]], "relaxed_in": "r²SCAN", "starting_structure": "a guess, made by putting other elements into another crystal's structure, and relaxing or resizing it with learned potentials"}, "ground_state": {"method": "r²SCAN", "program": "dft", "energy_above_hull_meV_per_atom": 0, "magnetic_order": "none"}, "notes_on_the_results": {"on_the_method": {"known_error": "We have no test on bands as narrow as its electrons' and holes', whose masses depend strongly on the functional, and whose real carriers often hop as small polarons."}}, "run_times": {"this_property": ["r²SCAN single point with band energies, 5 runs (28 atoms, 32 k-points): from 15 s (bands at 78 k-points) to 1.8 min (bands at 292 k-points) on 16 vCPUs (Intel Xeon), summing to 5.3 min.", "BoltzTraP2, band interpolation and Boltzmann transport (28 atoms, 8 bands, 428 irreducible k-points): 6 s on 4 vCPUs (AMD EPYC).", "Together these used 85 vCPU-minutes."]}}